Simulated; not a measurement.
{"formula": "Ce2Ni3AuSn4", "space_group": "P-4m2", "property": "a calculation that gave no result", "of": {"calculation": "a swap", "settings": {"elements": "metals"}}, "method": {"name": "a swap, for the crystal as relaxed in r²SCAN", "program": "dft"}, "notes": ["The remaining notes are on the crystal's structure and ground state.", "r²SCAN leaves the 4f electron of trivalent Ce at the Fermi level, which can make an insulator a metal. A partly filled 4f shell has several states in r²SCAN, and a calculation can end in one that is up to 0.1 eV per atom above the lowest.", "r²SCAN can give a metal moments that are too large, or that the real one lacks, and can choose the wrong order."], "caution": "Some of these results are doubtful; see the notes after them.", "structure": {"cell": {"a": 4.49, "c": 10.326}, "sites": [["Ce", "2g", 0, 0.5, 0.2484], ["Ni", "1a", 0, 0, 0], ["Ni", "2g", 0, 0.5, 0.619], ["Au", "1b", 0.5, 0.5, 0], ["Sn", "1c", 0.5, 0.5, 0.5], ["Sn", "1d", 0, 0, 0.5], ["Sn", "2g", 0, 0.5, 0.8591]], "relaxed_in": "r²SCAN", "starting_structure": "a guess, made by putting other elements into a known structure and scaling its cell"}, "ground_state": {"method": "r²SCAN", "program": "dft", "energy_above_hull_meV_per_atom": 30, "magnetic_order": "antiferromagnetic"}, "notes_on_the_results": {"notes": ["Those differ slightly, which adds to the error of any difference between the runs, and can by itself fail a check.", "It was stopped before it finished."]}, "run_times": {"this_calculation": ["The learned potential PET-OMat, relaxations of a supercell with an antisite pair (80 atoms, 18 defect positions): 95 s on 16 vCPUs (Intel Xeon).", "r²SCAN single point, 2 runs (20 atoms, spin-polarised): 88 s (64 k-points) and 10 min (500 k-points) on 16 vCPUs (AMD EPYC).", "r²SCAN single point (80 atoms, 16 k-points, spin-polarised): 4.6 h on 32 vCPUs (Intel Xeon).", "r²SCAN relaxation in a fixed cell, 4 runs (80 atoms, 16 k-points, spin-polarised): from 7.3 min (5 steps) to 90 min (34 steps) on 16 vCPUs, summing to 3.4 h.", "r²SCAN relaxation in a fixed cell, with its SCF unconverged, 3 runs (80 atoms, 16 k-points, spin-polarised): 92 min to 2.5 h each on 16 vCPUs, summing to 6.3 h.", "r²SCAN single point, 9 runs (80 atoms, 16 k-points, spin-polarised): 4.5 to 23 min each on 16 vCPUs, summing to 2.1 h.", "r²SCAN relaxation in a fixed cell, out of memory, 2 runs (80 atoms, 16 k-points, spin-polarised): 4 to 5 s each on 32 vCPUs (Intel Xeon).", "r²SCAN relaxation in a fixed cell (80 atoms, 16 k-points, spin-polarised, 4 steps): 3.6 h on 32 vCPUs (AMD EPYC).", "r²SCAN single point, with its SCF unconverged, 2 runs (80 atoms, 16 k-points, spin-polarised): 1.8 to 2.6 h each on 16 vCPUs (Intel Xeon).", "r²SCAN relaxation in a fixed cell, unfinished, 2 runs (80 atoms, 16 k-points, spin-polarised): 7.5 h each on 16 vCPUs (Intel Xeon).", "r²SCAN single point, out of memory (80 atoms, 16 k-points, spin-polarised): 4 s on 16 vCPUs (Intel Xeon).", "Together these used 768 vCPU-hours."]}}